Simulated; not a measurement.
{"series": "Pairs of Zn on a site of Ga with a defect between the sites in β-Ga2O3, at the charge +1", "what_changes": "the partner", "about": "These values are gathered from the members' own records, and the series may have further members that aren't given here. A pair of members is compared in the methods that have both. The methods disagree on it if two put it in opposite orders, each by more than any stated margin, and it's otherwise too close to tell if one is within that margin. Signs are counted likewise. A percentage is null where the mean size is within the margin. Agreement between methods doesn't show that they're right.", "quantities": [{"quantity": "the relaxation volume with the Fermi level tied to the conduction band's edge, in Å³", "methods_and_checks": ["Plane-wave PAW DFT, from supercells' stresses, with each method on its own lattice. Against measurements, and as a share of their mean size, HSE06 missed the volumes of 12 dopants in Si, Ge, GaAs and diamond by 20% on average, the pressure shifts of 16 levels in Si, Ge, GaAs and InP by 19%, and the traceless dipoles of 6 defects in Si and diamond by 26%, with every clear sign right. Most of those levels' shifts are largely the band's own. No other host was checked, and so no oxide or nitride."], "members": [{"member": "an interstitial H", "HSE06": 14.2, "DD-r²SCAN": 13.7, "r²SCAN": 12.8}, {"member": "an interstitial Li", "HSE06": 16.5, "DD-r²SCAN": 16.2, "r²SCAN": 15.9}], "agreement": {"margin": 0.7, "all methods": {"on_each_member's_sign": {"agree": 2, "disagree": 0}, "on_each_pair's_order": {"agree": 1, "disagree": 0}}, "DD-r²SCAN against HSE06": {"on_each_member's_sign": {"agree": 2, "disagree": 0}, "on_each_pair's_order": {"agree": 1, "disagree": 0}, "mean_difference": -0.4, "mean_absolute_difference_as_percent_of_the_mean_size": 2.6, "mean_absolute_difference_in_changes_between_members_as_percent_of_their_mean_size": 8.7}, "r²SCAN against HSE06": {"on_each_member's_sign": {"agree": 2, "disagree": 0}, "on_each_pair's_order": {"agree": 1, "disagree": 0}, "mean_difference": -1.0, "mean_absolute_difference_as_percent_of_the_mean_size": 6.5, "mean_absolute_difference_in_changes_between_members_as_percent_of_their_mean_size": 34.8}}}]}